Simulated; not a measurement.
{"material": "P4₂/mnm GeO₂(100) on Immm LiC(011)", "family": "junctions of semiconductors and insulators", "design": {"substrate": "LiC", "film": "GeO2", "fit": 1}, "method": "One abrupt interface between two stoichiometric slabs in vacuum, at 0 K, with the film strained to the substrate. Indices are on the axes of each space group's standard setting. Each crystal was relaxed beforehand in r²SCAN+rVV10 in VASP. The learned potential PET-MAD ranked its faces and endings, and with D3 chose the arrangement, and but for magnetic metals and some other magnets set the film's thinning and inner displacements and each slab's far face, which DFT holds as they are. r²SCAN+rVV10 in our DFT code (PAW, 480 eV, dipole correction) relaxed up to 6 Å on each side of the interface, and the same atoms of each slab alone, for up to three pairs of endings. The values are those of the pair with the highest work of separation less the cost of its two cuts, which is the potential's less what the bare slabs gain in DFT. Band edges are those of the unstrained bulk crystals in HSE06, plus any spin–orbit shift from r²SCAN in VASP, lined up by the atoms' potentials in each slab's middle, and followed to the interface along any field there.", "check_against_measurements": {"summary": "The valence offsets were compared with published measurements on 103 pairs, whatever face was measured, and the conduction offsets on 40, many of them derived from measured gaps. They were 0.91 and 0.93 eV off (root mean square). Half of the valence offsets were within 0.38 eV, but 19 missed by over 1 eV, and the worst by 3.9 eV. Sorted afterwards, those with a face that is said to be made neutral by a partly filled plane, or with a warning of a field, did no better than predicting no change, and those with a gap of over 6 eV were about 1.2 eV off. The work and the dipole are unchecked. About a fifth of the library was added after this comparison: most of its magnets, ordered alloys and semimetals, every crystal of over 24 atoms, and those with Pr, Nd or a noble gas.", "properties": {"valence offset": {"bar": "missed, with a mean error in a change of 0.92 eV, against a bar of 0.35 and 1.76 for predicting no change", "least_change_taken_as_resolved": "0.95 eV"}, "conduction offset": {"bar": "missed, with a mean error in a change of 0.70 eV, against a bar of 0.35 and 1.42 for predicting no change", "least_change_taken_as_resolved": "0.95 eV"}}}, "known_limit": "Our DFT code often warns that a k-mesh, which is shifted off Γ, lacks the crystal's symmetry. For 107 bulk crystals with that warning, the HSE06 gaps were within 0.1 eV of VASP's. Its effect on the slabs is untested.", "warnings": ["Nothing tests how far the two crystals would react in time, or whether this interface could be grown. Other faces, endings or oxygen contents can give very different values."], "caution": "Some of these results are doubtful; see the notes after them.", "substrate": {"formula": "LiC", "space_group": "Immm", "lattice_lengths_A": [3.582, 4.812, 5.329], "face": "(011)", "cells_in_the_ending": 1, "outer_planes_before_relaxing": "Li, C at 0.5 Å, C at 1.4 Å, Li at 1.9 Å", "on_the_relaxed_bare_face": "each element's outermost atom lies at a depth of 0.0 Å for Li and 0.4 Å for C", "hse06_gap_eV": 4.64, "r2scan_rvv10_gap_without_spin_orbit_coupling_eV": 3.68, "spin_orbit_coupling_included": false, "bare_ionisation_energy_eV": 6.16, "bare_electron_affinity_eV": 1.52}, "film": {"formula": "GeO2", "space_group": "P4_2/mnm", "lattice_lengths_A": [4.4, 4.4, 2.875], "face": "(100)", "cells_in_the_ending": 1, "outer_planes_before_relaxing": "O, Ge at 0.9 Å, O at 1.7 Å, O at 2.2 Å", "on_the_relaxed_bare_face": "each element's outermost atom lies at a depth of 0.0 Å for O and 1.0 Å for Ge", "note": "The lattice lengths are the unstrained crystal's, and the bare levels the strained film's.", "hse06_gap_eV": 3.75, "r2scan_rvv10_gap_without_spin_orbit_coupling_eV": 2.51, "spin_orbit_coupling_included": true, "bare_ionisation_energy_eV": 9.72, "bare_electron_affinity_eV": 5.97}, "fit": "5 cells of GeO₂(100) on 5 of LiC(011), with [012] along [01-1], in 64.3 Å² and 240 atoms; the film is strained by +4.5% and −2.7% in the plane and −0.7% along its normal", "values": {"valence_offset_eV": -3.14, "conduction_offset_eV": -4.03, "work_of_separation_J_per_m2": 0.27, "shortest_distance_across_A": 2.2, "interface_dipole_eV": 0.42, "alignment": "staggered (type II), with the lower conduction edge in GeO₂ and the higher valence edge in LiC"}, "standard_errors": {"valence_offset_eV": 0.2, "conduction_offset_eV": 0.2, "interface_dipole_eV": 0.2}, "definitions": {"valence_offset_eV": "The film's valence edge less the substrate's.", "conduction_offset_eV": "The film's conduction edge less the substrate's.", "work_of_separation_J_per_m2": "The energy to part the interface into two relaxed slabs, with the film still strained.", "shortest_distance_across_A": "The shortest distance between an atom of the substrate and one of the film.", "interface_dipole_eV": "How far joining raises the film's levels against the substrate's, from where a common vacuum level puts them.", "standard_errors": "Rough allowances for tied endings, a field in a slab, charge in r²SCAN's bands or a semimetal's gap on the k-mesh. They aren't statistical, and leave out the method's own error."}, "search": ["the learned potential PET-MAD, with D3's dispersion, relaxed 32 placings, and has a work of separation of 0.53 J/m² for this one", "LiC ends, before relaxing and in one cell of its face, in Li, C at 0.5 Å, C at 1.4 Å, Li at 1.9 Å", "GeO₂ ends, before relaxing and in one cell of its face, in O, Ge at 0.9 Å, O at 1.7 Å, O at 2.2 Å"], "other_endings": [], "bonding": "shortest distance across 2.20 Å (O–Li, the film's atom first); contacts within 1.17 times their covalent radii and 0.7 Å of both atoms' shortest: O–Li 1.6 per nm² at 2.20 Å", "structure": {"cell_A": [[0.0, 7.18, 0.0], [-8.954, -3.59, 0.0], [0.0, 0.0, 53.76]], "symbols": "Li C C Li Li C C Li Li C C Li Li C C Li Li C C Li Li C C Li Li C C Li Li C C Li Li C C Li Li C C Li Li C C Li Li C C Li Li C C Li Li C C Li Li C C Li Li C C Li Li C C Li Li C C Li Li C C Li Li C C Li Li C C Li Li C C Li Li C C Li Li C C Li Li C C Li Li C C Li Li C C Li Li C C Li Li C C Li Li C C Li O Ge O O Ge O O Ge O O Ge O O Ge O O Ge O O Ge O O Ge O O Ge O O Ge O O Ge O O Ge O O Ge O O Ge O O Ge O O Ge O O Ge O O Ge O O Ge O O Ge O O Ge O O Ge O O Ge O O Ge O O Ge O O Ge O O Ge O O Ge O O Ge O O Ge O O Ge O O Ge O O Ge O O Ge O O Ge O O Ge O O Ge O O Ge O O Ge O O Ge O", "substrate_atoms": 120, "positions_from_the_learned_potential_A": [[-7.16, 1.25, 7.36], [-7.16, 3.34, 7.74], [-5.37, 0.63, 8.62], [-5.37, 2.77, 9.1], [-5.37, 0.87, 10.82], [-5.38, 3.02, 11.29], [-7.16, 0.27, 12.22], [-7.16, 2.41, 12.68], [-7.16, 0.51, 14.39], [-7.16, 2.65, 14.86], [-7.16, 3.49, 15.79], [-5.37, 2.04, 16.26], [-5.37, 0.15, 17.96], [-5.37, 2.29, 18.43], [-5.37, 3.13, 19.36], [-7.16, 1.68, 19.83], [-5.37, 3.37, 21.54], [-7.16, 1.92, 22.0], [-7.15, 2.78, 22.91], [-5.37, 1.3, 23.46], [-7.11, 3.0, 25.21], [-5.38, 1.53, 25.59], [-5.38, 2.31, 26.56], [-7.27, 1.03, 27.19], [-3.58, 1.25, 7.36], [-3.58, 3.34, 7.74], [-1.79, 0.63, 8.62], [-1.79, 2.77, 9.1], [-1.79, 0.87, 10.82], [-1.79, 3.02, 11.29], [-3.58, 0.27, 12.22], [-3.58, 2.41, 12.68], [-3.58, 0.51, 14.39], [-3.58, 2.65, 14.86], [-3.58, 3.49, 15.79], [-1.79, 2.04, 16.26], [-1.79, 0.15, 17.96], [-1.79, 2.29, 18.43], [-1.79, 3.13, 19.36], [-3.58, 1.68, 19.83], [-1.79, 3.37, 21.54], [-3.58, 1.92, 22.0], [-3.6, 2.79, 22.9], [-1.79, 1.32, 23.37], [-3.67, 2.98, 25.18], [-1.78, 1.55, 25.44], [-1.79, 2.51, 26.23], [-3.36, 0.92, 27.03], [-5.37, 4.84, 7.36], [-5.37, -0.25, 7.74], [-3.58, 4.22, 8.62], [-3.58, -0.82, 9.1], [-3.58, 4.46, 10.82], [-3.59, -0.57, 11.29], [-5.37, 3.86, 12.22], [-5.37, -1.18, 12.68], [-5.37, 4.1, 14.39], [-5.37, -0.94, 14.86], [-5.37, -0.1, 15.79], [-3.58, 5.63, 16.26], [-3.58, 3.74, 17.96], [-3.58, -1.3, 18.43], [-3.58, -0.46, 19.36], [-5.37, -1.91, 19.83], [-3.58, -0.22, 21.54], [-5.37, -1.67, 22.0], [-5.38, -0.82, 22.92], [-3.6, 4.9, 23.47], [-5.37, -0.6, 25.24], [-3.67, 5.07, 25.6], [-3.45, -1.11, 26.32], [-5.46, 4.36, 27.18], [-0.0, 1.25, 7.36], [-0.0, 3.34, 7.74], [-7.16, 4.22, 8.62], [-7.16, -0.82, 9.1], [-7.17, -2.72, 10.82], [-7.17, -0.57, 11.29], [-8.95, -3.32, 12.22], [0.0, 2.41, 12.68], [-0.0, 0.51, 14.39], [-0.0, 2.65, 14.86], [-0.0, 3.49, 15.79], [-7.16, -1.55, 16.26], [-7.16, 3.74, 17.96], [-7.16, -1.3, 18.43], [-7.16, -0.46, 19.36], [-0.0, 1.68, 19.83], [-7.16, -0.22, 21.54], [0.0, 1.92, 22.0], [-8.92, -0.8, 22.9], [-7.14, -2.26, 23.48], [-8.9, -0.52, 25.15], [-7.14, -2.0, 25.65], [-7.22, -1.12, 26.53], [-0.07, 1.02, 26.79], [-1.79, 4.84, 7.36], [-1.79, -0.25, 7.74], [-8.95, 0.63, 8.62], [-8.95, 2.77, 9.1], [-0.0, 4.46, 10.82], [-0.0, 6.61, 11.29], [-1.79, 3.86, 12.22], [-1.79, 6.0, 12.68], [-1.79, 4.1, 14.39], [-1.79, 6.24, 14.86], [-1.79, -0.1, 15.79], [-0.0, 5.63, 16.26], [-0.0, 3.74, 17.96], [-8.95, 2.29, 18.43], [0.0, 6.72, 19.36], [-1.79, 5.27, 19.83], [-0.0, 6.96, 21.54], [-1.79, 5.51, 22.0], [-1.79, 6.37, 22.91], [-8.93, 1.33, 23.43], [-1.78, -0.54, 25.12], [-8.94, 1.59, 25.56], [-0.04, 6.12, 26.37], [-1.77, 4.5, 26.83], [-7.08, -0.62, 46.4], [-8.37, -1.38, 45.4], [-8.32, 0.36, 44.61], [-7.35, -2.2, 44.09], [-5.75, -1.7, 43.24], [-0.62, 3.16, 42.36], [-6.89, -0.79, 41.94], [-8.44, -1.34, 41.05], [-8.2, 0.28, 40.17], [-7.3, -2.24, 39.75], [-5.75, -1.7, 38.87], [-0.62, 3.15, 37.99], [-6.88, -0.8, 37.57], [-8.44, -1.34, 36.69], [-8.2, 0.28, 35.8], [-7.3, -2.24, 35.39], [-5.75, -1.7, 34.5], [-0.64, 3.17, 33.57], [-6.9, -0.79, 33.18], [-8.45, -1.33, 32.32], [-8.24, 0.3, 31.43], [-7.42, -2.16, 30.93], [-5.72, -1.71, 30.2], [-0.92, 3.42, 29.09], [-5.29, 1.54, 46.4], [-6.58, 0.78, 45.4], [-6.52, 2.52, 44.61], [-5.56, -0.05, 44.09], [-3.96, 0.46, 43.24], [-7.79, 1.73, 42.36], [-5.1, 1.37, 41.94], [-6.65, 0.82, 41.05], [-6.41, 2.43, 40.17], [-5.51, -0.08, 39.75], [-3.96, 0.46, 38.87], [-7.78, 1.72, 37.99], [-5.09, 1.36, 37.57], [-6.65, 0.82, 36.69], [-6.41, 2.43, 35.8], [-5.51, -0.08, 35.39], [-3.96, 0.46, 34.5], [-7.79, 1.73, 33.58], [-5.11, 1.38, 33.19], [-6.66, 0.83, 32.35], [-6.44, 2.46, 31.44], [-5.64, 0.02, 30.97], [-3.94, 0.43, 30.17], [-7.91, 1.82, 29.16], [-8.88, -2.77, 46.4], [-1.21, 0.06, 45.4], [-1.15, 1.8, 44.61], [-0.18, 6.41, 44.09], [-7.54, 3.33, 43.24], [-2.42, 1.01, 42.36], [-8.68, -2.94, 41.94], [-1.27, 0.1, 41.05], [-1.03, 1.71, 40.17], [-0.14, 6.38, 39.75], [-7.54, 3.33, 38.87], [-2.41, 1.0, 37.99], [-8.67, -2.95, 37.57], [-1.27, 0.1, 36.69], [-1.03, 1.71, 35.8], [-0.14, 6.38, 35.39], [-7.54, 3.33, 34.5], [-2.42, 1.02, 33.57], [-8.69, -2.94, 33.15], [-1.29, 0.12, 32.3], [-1.08, 1.74, 31.38], [-0.25, 6.47, 30.88], [-7.45, 3.26, 30.15], [-2.71, 1.22, 29.09], [-1.71, 5.84, 46.4], [-3.0, 5.08, 45.4], [-2.94, -0.35, 44.61], [-1.98, 4.26, 44.09], [-0.37, 4.76, 43.24], [-4.21, -1.14, 42.36], [-1.52, 5.68, 41.94], [-3.06, 5.12, 41.05], [-2.83, -0.44, 40.17], [-1.93, 4.22, 39.75], [-0.38, 4.76, 38.87], [-4.2, -1.15, 37.99], [-1.51, 5.67, 37.57], [-3.06, 5.12, 36.69], [-2.83, -0.44, 35.8], [-1.93, 4.22, 35.39], [-0.38, 4.76, 34.5], [-4.21, -1.13, 33.58], [-1.51, 5.69, 33.16], [-3.07, 5.14, 32.33], [-2.86, -0.41, 31.4], [-2.05, 4.31, 30.97], [-0.32, 4.73, 30.17], [-4.47, -0.95, 29.16], [-3.5, 3.69, 46.4], [-4.79, 2.93, 45.4], [-4.73, 4.67, 44.61], [-3.77, 2.11, 44.09], [-2.17, 2.61, 43.24], [-6.0, 3.88, 42.36], [-3.31, 3.52, 41.94], [-4.85, 2.97, 41.05], [-4.62, 4.58, 40.17], [-3.72, 2.07, 39.75], [-2.17, 2.61, 38.87], [-5.99, 3.87, 37.99], [-3.3, 3.51, 37.57], [-4.85, 2.97, 36.69], [-4.62, 4.58, 35.8], [-3.72, 2.07, 35.39], [-2.17, 2.61, 34.5], [-6.01, 3.89, 33.58], [-3.32, 3.53, 33.19], [-4.86, 2.98, 32.34], [-4.66, 4.61, 31.43], [-3.84, 2.16, 30.95], [-2.15, 2.6, 30.15], [-6.19, 4.07, 29.13]], "relaxed_positions_A": [[-7.16, 1.25, 7.36], [-7.16, 3.34, 7.74], [-5.37, 0.63, 8.62], [-5.37, 2.77, 9.1], [-5.37, 0.87, 10.82], [-5.38, 3.02, 11.29], [-7.16, 0.27, 12.22], [-7.16, 2.41, 12.68], [-7.16, 0.51, 14.39], [-7.16, 2.65, 14.86], [-7.16, 3.49, 15.79], [-5.37, 2.04, 16.26], [-5.37, 0.15, 17.96], [-5.37, 2.29, 18.43], [-5.37, 3.13, 19.36], [-7.16, 1.68, 19.83], [-5.37, 3.37, 21.54], [-7.16, 1.92, 22.0], [-7.15, 2.75, 22.94], [-5.38, 1.28, 23.44], [-7.13, 2.99, 25.16], [-5.38, 1.48, 25.65], [-5.34, 2.29, 26.6], [-7.23, 0.98, 27.11], [-3.58, 1.25, 7.36], [-3.58, 3.34, 7.74], [-1.79, 0.63, 8.62], [-1.79, 2.77, 9.1], [-1.79, 0.87, 10.82], [-1.79, 3.02, 11.29], [-3.58, 0.27, 12.22], [-3.58, 2.41, 12.68], [-3.58, 0.51, 14.39], [-3.58, 2.65, 14.86], [-3.58, 3.49, 15.79], [-1.79, 2.04, 16.26], [-1.79, 0.15, 17.96], [-1.79, 2.29, 18.43], [-1.79, 3.13, 19.36], [-3.58, 1.68, 19.83], [-1.79, 3.37, 21.54], [-3.58, 1.92, 22.0], [-3.61, 2.76, 22.93], [-1.79, 1.31, 23.35], [-3.66, 2.97, 25.11], [-1.77, 1.53, 25.48], [-1.8, 2.49, 26.29], [-3.41, 0.91, 26.93], [-5.37, 4.84, 7.36], [-5.37, -0.25, 7.74], [-3.58, 4.22, 8.62], [-3.58, -0.82, 9.1], [-3.58, 4.46, 10.82], [-3.59, -0.57, 11.29], [-5.37, 3.86, 12.22], [-5.37, -1.18, 12.68], [-5.37, 4.1, 14.39], [-5.37, -0.94, 14.86], [-5.37, -0.1, 15.79], [-3.58, 5.63, 16.26], [-3.58, 3.74, 17.96], [-3.58, -1.3, 18.43], [-3.58, -0.46, 19.36], [-5.37, -1.91, 19.83], [-3.58, -0.22, 21.54], [-5.37, -1.67, 22.0], [-5.38, -0.85, 22.95], [-3.6, 4.89, 23.42], [-5.38, -0.63, 25.17], [-3.65, 5.05, 25.63], [-3.48, -1.13, 26.36], [-5.42, 4.37, 27.07], [-0.0, 1.25, 7.36], [-0.0, 3.34, 7.74], [-7.16, 4.22, 8.62], [-7.16, -0.82, 9.1], [-7.17, -2.72, 10.82], [-7.17, -0.57, 11.29], [-8.95, -3.32, 12.22], [0.0, 2.41, 12.68], [0.0, 0.51, 14.39], [0.0, 2.65, 14.86], [0.0, 3.49, 15.79], [-7.16, -1.55, 16.26], [-7.16, 3.74, 17.96], [-7.16, -1.3, 18.43], [-7.16, -0.46, 19.36], [0.0, 1.68, 19.83], [-7.16, -0.22, 21.54], [0.0, 1.92, 22.0], [-8.93, -0.83, 22.93], [-7.16, -2.28, 23.46], [-8.89, -0.54, 25.1], [-7.14, -2.02, 25.71], [-7.18, -1.18, 26.64], [-0.07, 0.98, 26.78], [-1.79, 4.84, 7.36], [-1.79, -0.25, 7.74], [-8.95, 0.63, 8.62], [-8.95, 2.77, 9.1], [-0.0, 4.46, 10.82], [-0.0, 6.61, 11.29], [-1.79, 3.86, 12.22], [-1.79, 6.0, 12.68], [-1.79, 4.1, 14.39], [-1.79, 6.24, 14.86], [-1.79, -0.1, 15.79], [0.0, 5.63, 16.26], [0.0, 3.74, 17.96], [-8.95, 2.29, 18.43], [0.0, 6.72, 19.36], [-1.79, 5.27, 19.83], [0.0, 6.96, 21.54], [-1.79, 5.51, 22.0], [-1.79, 6.35, 22.93], [-8.94, 1.32, 23.41], [-1.78, -0.56, 25.07], [-8.92, 1.56, 25.62], [-0.06, 6.08, 26.46], [-1.79, 4.5, 26.77], [-7.1, -0.6, 46.34], [-8.39, -1.36, 45.34], [-8.33, 0.38, 44.55], [-7.37, -2.19, 44.03], [-5.77, -1.69, 43.18], [-0.64, 3.18, 42.3], [-6.91, -0.77, 41.88], [-8.46, -1.33, 40.99], [-8.22, 0.29, 40.11], [-7.32, -2.23, 39.69], [-5.77, -1.68, 38.81], [-0.63, 3.17, 37.93], [-6.9, -0.78, 37.51], [-8.46, -1.33, 36.63], [-8.22, 0.29, 35.74], [-7.32, -2.23, 35.33], [-5.77, -1.68, 34.44], [-0.64, 3.17, 33.55], [-6.91, -0.78, 33.15], [-8.46, -1.33, 32.25], [-8.26, 0.32, 31.42], [-7.44, -2.15, 30.88], [-5.72, -1.7, 30.13], [-0.86, 3.38, 29.07], [-5.31, 1.55, 46.34], [-6.6, 0.79, 45.34], [-6.54, 2.53, 44.55], [-5.58, -0.03, 44.03], [-3.98, 0.47, 43.18], [-7.81, 1.74, 42.3], [-5.12, 1.38, 41.88], [-6.66, 0.83, 40.99], [-6.43, 2.44, 40.11], [-5.53, -0.07, 39.69], [-3.98, 0.47, 38.81], [-7.8, 1.73, 37.93], [-5.11, 1.37, 37.51], [-6.66, 0.83, 36.63], [-6.43, 2.44, 35.74], [-5.53, -0.07, 35.33], [-3.98, 0.47, 34.44], [-7.8, 1.74, 33.56], [-5.12, 1.38, 33.16], [-6.66, 0.83, 32.28], [-6.47, 2.49, 31.43], [-5.65, 0.03, 30.93], [-3.93, 0.44, 30.12], [-7.86, 1.8, 29.16], [-8.89, -2.76, 46.34], [-1.22, 0.07, 45.34], [-1.17, 1.81, 44.55], [-0.2, 6.43, 44.03], [-7.56, 3.34, 43.18], [-2.43, 1.02, 42.3], [-8.7, -2.93, 41.88], [-1.29, 0.11, 40.99], [-1.05, 1.72, 40.11], [-0.16, 6.39, 39.69], [-7.56, 3.34, 38.81], [-2.43, 1.01, 37.93], [-8.69, -2.94, 37.51], [-1.29, 0.11, 36.63], [-1.05, 1.72, 35.74], [-0.16, 6.39, 35.33], [-7.56, 3.34, 34.44], [-2.43, 1.02, 33.55], [-8.7, -2.94, 33.12], [-1.29, 0.11, 32.23], [-1.09, 1.75, 31.37], [-0.26, 6.48, 30.83], [-7.44, 3.27, 30.08], [-2.67, 1.2, 29.07], [-1.73, 5.86, 46.34], [-3.02, 5.1, 45.34], [-2.96, -0.34, 44.55], [-1.99, 4.27, 44.03], [-0.39, 4.78, 43.18], [-4.22, -1.13, 42.3], [-1.54, 5.69, 41.88], [-3.08, 5.14, 40.99], [-2.84, -0.43, 40.11], [-1.95, 4.24, 39.69], [-0.4, 4.78, 38.81], [-4.22, -1.14, 37.93], [-1.53, 5.68, 37.51], [-3.08, 5.14, 36.63], [-2.84, -0.43, 35.74], [-1.95, 4.24, 35.33], [-0.4, 4.78, 34.44], [-4.22, -1.13, 33.55], [-1.52, 5.69, 33.12], [-3.08, 5.14, 32.26], [-2.88, -0.4, 31.39], [-2.06, 4.32, 30.9], [-0.3, 4.73, 30.1], [-4.43, -0.97, 29.14], [-3.52, 3.7, 46.34], [-4.81, 2.94, 45.34], [-4.75, 4.69, 44.55], [-3.78, 2.12, 44.03], [-2.18, 2.62, 43.18], [-6.02, 3.9, 42.3], [-3.33, 3.54, 41.88], [-4.87, 2.98, 40.99], [-4.64, 4.6, 40.11], [-3.74, 2.08, 39.69], [-2.19, 2.62, 38.81], [-6.01, 3.88, 37.93], [-3.32, 3.53, 37.51], [-4.87, 2.98, 36.63], [-4.64, 4.6, 35.74], [-3.74, 2.08, 35.33], [-2.19, 2.62, 34.44], [-6.01, 3.89, 33.56], [-3.32, 3.54, 33.15], [-4.87, 2.99, 32.27], [-4.68, 4.63, 31.42], [-3.85, 2.17, 30.91], [-2.14, 2.6, 30.08], [-6.15, 4.06, 29.12]], "largest_force_eV_per_A": 0.038}, "notes_on_the_results": {"warnings": ["The slab of GeO₂ carries a field, by which its levels are put 0.14 eV lower at the interface than in its middle. The values are less sure for that.", "In r²SCAN's narrower gaps the two crystals' bands overlap, so charge that passes between them may make the offsets too small."]}, "run_times": ["structure search with the learned potential PET-MAD and D3 (240 atoms): 965 s on 16 vCPUs (AMD EPYC).", "r²SCAN+rVV10 potentials and edges of a bulk crystal in our DFT code, 2 runs (4 to 6 atoms): 4 to 5 s each on 16 vCPUs (AMD EPYC).", "HSE06 band edges of a bulk crystal in our DFT code, 2 runs (4 to 6 atoms): 4 to 5 s each on 16 vCPUs (AMD EPYC).", "r²SCAN+rVV10 relaxation of a slab in our DFT code, 3 runs (120 to 240 atoms): 71 to 1,697 s each on 16 vCPUs (Intel Xeon).", "r²SCAN+rVV10 single point of a slab in our DFT code, 3 runs (120 to 240 atoms): 119 to 648 s each on 16 vCPUs (Intel Xeon)."]}